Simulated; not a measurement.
{"reaction": "SnClI3 + HI → SnI4 + HCl", "what": "Protolysis in the gas: the I of HI takes the place of Cl on Sn, and that leaves with its H.", "about": "One reaction of two uncharged molecules in the gas. The first is a precursor for atomic layer or chemical vapour deposition, a fragment of one or the product of its earlier exchanges, and the other a co-reactant, etchant, by-product or radical that it may meet. Such reactions run where doses overlap, and are only analogues of those on a surface. The reaction was listed by rule, so the same pair may react faster in another way, and its molecules may never have been made. Each is taken as a monomer, though some, such as BH3 and many of Al's, dimerise. Formulas show which atoms are joined, and no multiple bonds.", "method": {"program": "PySCF 2.15.1, in Gaussian basis sets with density fitting. Elements beyond Kr have scalar-relativistic core potentials, and lighter ones no relativity.", "search": "The learned potential OrbMol-v2 searched each molecule's shapes, conformers and spins. It sought the path from random guesses with the bonds half made, and by drawing the free molecules together, and followed each saddle down on both sides. Isomers of one complex are taken to interconvert freely.", "structures": "The lowest few forms of each molecule and the lowest path's saddles were relaxed in ωB97X-D3(BJ), in def2-TZVP with def2-SVP on C and H. So were that path's intermediates, and the reactants' complex and the deepest one where the potential binds them by over 34 kJ/mol, in one whole spin. That functional also gave the harmonic vibrations (by finite differences), the dipoles, the Mayer bond orders and the Hirshfeld charges, whose free atoms are spherical, spin-restricted Hartree–Fock ones.", "energies": "Single points on those structures in def2-TZVPD, with no counterpoise correction. ωB97M-V is the main method, and each molecule has the spin that is lowest in it. Open shells are unrestricted, and so is a singlet saddle, pair's complex or molecule with a partly filled d shell, where ωB97X-D3(BJ) finds that lower. Those states were tested for stability only in that functional, from which the others start. The d⁰ molecules of Cr, Ru and Os were tested too, unless a doubt says otherwise, but are taken as open shells only where all four functionals prefer that by 8 kJ/mol or more, since exact exchange favours it. Other singlet molecules are restricted and untested. r²SCAN has no exact exchange, and usually puts barriers too low. Spin–orbit coupling is left out, but for the levels of free O, OH and halogen atoms, which are from separate first-order PBE0 runs in our DFT code.", "CCSD(T)": "On restricted Hartree–Fock orbitals with a frozen core, in def2-TZVPP, plus MP2's change on going to def2-QZVPP. It isn't extrapolated to a complete basis. Transition metals' outer s and p shells, and the d shells of Ga to Br and In to I, are correlated in these valence bases with no counterpoise correction, which overbinds their saddles and complexes (by up to 26 kJ/mol, or 39%, in a few tests in MP2).", "thermal_terms": "Ideal gases at 1 bar, of rigid rotors with unscaled harmonic vibrations, each in one conformer. The entropy of modes under about 100 cm⁻¹ is damped by Grimme's formula. All the methods share these terms.", "rates": "Transition-state theory from the free reactants over each saddle, with Eckart's tunnelling. That is in series with their meeting, as hard spheres 5 Å across, and with the products' parting, by detailed balance with such a meeting (or for a single product, with its falling apart at kT/h). They're forward rates, in the limit of high pressure, with any complex in a steady state. An error of 10 kJ/mol changes one eightfold at 300 °C. The shared entropies' error can be tenfold too, and isn't in the spread."}, "known_errors": ["Against measurements on small molecules, ωB97M-V missed three of our five marks. Its reaction enthalpies are off by 7 kJ/mol on average (8%) in 27 cases with no transition metal, which passed, and by 20 (24%) in 14 with one, which missed. Its 16 rates of abstraction are off threefold on average, which passed. Its 12 other rates are off twentyfold, and their changes between like cases by 106%, which missed. The worst are its only two of transition metals: Ti(NMe2)4 with NH3 is ten million times too slow, for no known reason, and Fe(CO)4 with H2, which changes spin, 20,000 times too fast. Its 20 activation energies are off by 7 kJ/mol (42%), which missed. In that order CCSD(T), which lacks that Ti case, is off by 6%, 16%, elevenfold, eightfold and 21%. Four more cases have no calculated rate. Nearly all the rates are of silanes and germanes, and none is of Mo, W, Ru, Rh or Ir, nor of an exchange between centres, a silylation, an addition to an oxo or a transfer of O.", "In 47 random cases with a rate, most of them small, a separate search from other random starts gave one over ten times higher in 1 (2%), by 300,000 times, and over ten times lower in 2.", "DFT refines only the potential's lowest saddle for a stage, unless that fails. "], "molecules": {"SnClI3": {"spin": "singlet", "reacting_bonds": ["Sn–Cl 2.30 Å, order 1.02"], "charges_e": ["Sn +0.35"], "dipole_D": 1.19, "symmetry_number": 3}, "HI": {"spin": "singlet", "reacting_bonds": ["H–I 1.61 Å, order 0.99"], "dipole_D": 0.51, "symmetry_number": 1}, "SnI4": {"spin": "singlet", "reacting_bonds": ["Sn–I 2.62 Å, order 1.08"], "charges_e": ["Sn +0.29"], "dipole_D": 0.02, "symmetry_number": 12}, "HCl": {"spin": "singlet", "reacting_bonds": ["H–Cl 1.28 Å, order 0.99"], "dipole_D": 1.26, "symmetry_number": 1}}, "reaction_enthalpy_at_298_K_kJ_mol": {"ωB97M-V": -19.8, "PW6B95-D3(BJ)": -24.5, "PBE0-D3(BJ)": -25.3, "r²SCAN-D4": -19.4, "CCSD(T)": -24.8, "range": "5.9 kJ/mol, 26% of their mean size", "signs": "agree"}, "of_which_zero_point_kJ_mol": 2.1, "reaction_entropy_at_298_K_J_mol_K": -18.3, "ωB97M-V_reaction_free_energy_at_1_bar_kJ_mol": {"100 °C": -12.8, "200 °C": -10.5, "300 °C": -8.3, "400 °C": -6.0}, "paths": [{"whole_spin": "singlet", "tries": 192, "path": "The lowest found. A lower one may exist.", "stages": [{"saddle_between": "the reactants' complex and the products' complex, by descents in DFT", "imaginary_mode_cm-1": "644i", "enthalpy_over_the_free_reactants_at_298_K_kJ_mol": {"ωB97M-V": 86.6, "PW6B95-D3(BJ)": 69.8, "PBE0-D3(BJ)": 60.0, "r²SCAN-D4": 60.6, "CCSD(T)": 80.8, "range": "26.6 kJ/mol, 37% of their mean size", "signs": "agree"}, "of_which_zero_point_kJ_mol": -2.9, "entropy_at_298_K_J_mol_K": -146.9, "parting": ["Sn–Cl 2.53 Å, order 0.63", "H–I 1.89 Å, order 0.47"], "forming": ["Sn–I 2.96 Å, order 0.61", "H–Cl 1.53 Å, order 0.47"], "charge_on_the_first_reactants_atoms_e": 0.01, "structure_Å": "Sn 0.00 0.00 0.00; Cl 0.59 2.31 -0.86; I -2.23 -1.03 -0.90; I 1.73 -0.98 -1.76; I 1.11 -0.84 2.22; I -1.58 1.94 1.58; H -0.43 2.63 0.24"}]}], "rates": {"°C": [100, 200, 300, 400], "log10_rate_constant_cm3_per_molecule_and_s": {"ωB97M-V": [-26.1, -23.5, -21.7, -20.4], "PW6B95-D3(BJ)": [-23.8, -21.6, -20.2, -19.1], "PBE0-D3(BJ)": [-22.4, -20.5, -19.3, -18.4], "r²SCAN-D4": [-22.5, -20.6, -19.3, -18.4], "CCSD(T)": [-25.3, -22.8, -21.2, -20.0], "range": [3.7, 3.0, 2.4, 2.0]}, "ωB97M-V_log10_chance_per_collision": [-16.5, -13.9, -12.1, -10.9], "ωB97M-V_limited_at_300_°C_by": "a saddle", "ωB97M-V_tunnelling_factor_at_the_highest_saddle": [1.3, 1.2, 1.1, 1.1]}, "run_times": ["search over shapes, conformers and spins, with the learned potential OrbMol-v2, 4 runs (2 to 5 atoms): 7 to 16 s each on 4 vCPUs (AMD EPYC, Intel Xeon).", "ωB97X-D3(BJ) relaxations and vibrations, and single points in four functionals, in PySCF, 2 runs (5 atoms): 366 to 518 s each on 8 vCPUs (AMD EPYC).", "ωB97X-D3(BJ) relaxations and vibrations, and single points in four functionals, in PySCF, 2 runs (2 atoms): 8 to 11 s each on 4 vCPUs (AMD EPYC).", "search for a reaction's path, with the learned potential OrbMol-v2, 2 runs (7 atoms): 131 to 176 s each on 16 vCPUs (AMD EPYC).", "ωB97X-D3(BJ) saddle search and vibrations, and single points in four functionals, in PySCF (7 atoms): 2,900 s on 8 vCPUs (AMD EPYC).", "CCSD(T) in a triple-zeta basis, and MP2 in that and a quadruple-zeta one, in PySCF (7 atoms): 2,964 s on 32 vCPUs (AMD EPYC).", "CCSD(T) in a triple-zeta basis, and MP2 in that and a quadruple-zeta one, in PySCF, 2 runs (5 atoms): 749 to 1,128 s each on 16 vCPUs (AMD EPYC).", "CCSD(T) in a triple-zeta basis, and MP2 in that and a quadruple-zeta one, in PySCF, 2 runs (2 atoms): 4 to 5 s each on 4 vCPUs (AMD EPYC)."]}